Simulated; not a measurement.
{"formula": "K6ZnP5", "space_group": "Pmmn", "property": "plasma frequency and Fermi velocity", "method": {"name": "r²SCAN+rVV10", "program": "The DFT code and BoltzTraP2 26.3.1", "known_error": "In our tests on 28 metals, its plasma frequencies missed the measured ones by 13% in the median and were mostly too high, most of all in the magnets Fe and FeSn, at 1.7 and 2.6 times the measured."}, "notes": ["BoltzTraP2 interpolated the bands from 156 irreducible k-points. The sums over the Fermi surface are at 300 K, without spin–orbit coupling. The plasma frequency is Drude's, unscreened. All electrons are taken to have one mean free path λ, which isn't calculated. Correlations that make electrons heavier are left out."], "caution": "Some of these results are doubtful; see the notes after them.", "values": {"plasma_frequency_eV": 1.09, "rms_fermi_velocity_1e5_m_per_s": 3.16, "resistivity_times_mean_free_path_1e-16_ohm_m2": 129, "lowest_plasma_frequency_eV": 0.03, "highest_plasma_frequency_eV": 1.88, "resistivity_times_mean_free_path_along_best_axis_1e-16_ohm_m2": 43.7, "resistivity_times_mean_free_path_along_worst_axis_1e-16_ohm_m2": null}, "structure": {"origin_choice": 2, "cell": {"a": 5.123, "b": 13.154, "c": 10.235}, "sites": [["K", "2a", 0.25, 0.25, 0.1216], ["K", "2a", 0.25, 0.25, 0.764], ["K", "4e", 0.25, 0.1045, 0.4499], ["K", "4e", 0.25, 0.5236, 0.8303], ["Zn", "2b", 0.25, 0.75, 0.4426], ["P", "2b", 0.25, 0.75, 0.6642], ["P", "4e", 0.25, 0.6086, 0.2965], ["P", "4e", 0.25, 0.6646, 0.0971]], "relaxed_in": "r²SCAN+rVV10", "starting_structure": "a guess, made by putting other elements into another crystal's structure, and relaxing or resizing it with learned potentials"}, "ground_state": {"method": "r²SCAN+rVV10", "program": "dft", "energy_above_hull_meV_per_atom": 7, "magnetic_order": "none"}, "notes_on_the_results": {"notes": ["The plasma frequency is 1.88 eV along a, 0.21 along b and 0.03 along c, with a root mean square of 1.09. On their own k-mesh, these sums have 0.13 states per eV and atom at the Fermi level.", "The resistivity times λ is 43.7 × 10⁻¹⁶ Ω m² along a, 3500 along b and over 100000 along c, with a harmonic mean of 129. A product of over 999 isn't given as a value, since it is only rough, and the k-mesh's noise can make it far too low.", "A plasma frequency under 0.2 eV may be mostly the k-mesh's noise.", "Its free electrons move almost only along one direction. Such a metal often opens a gap by a Peierls distortion, which needs a larger cell or less symmetry than the relaxation allows.", "The remaining notes are on the crystal's structure and ground state.", "The ground state's Fermi level lies about 0.6 eV below a gap of about 0.5 eV, with 2 holes between them for every 24 atoms."]}, "run_times": {"this_property": ["r²SCAN+rVV10 single point with band energies, 5 runs (24 atoms, 72 k-points): from 25 s (bands at 30 k-points) to 2.5 min (bands at 320 k-points) on 16 vCPUs, summing to 4.9 min.", "BoltzTraP2, band interpolation and Boltzmann transport, 3 runs (24 atoms, 2 bands): from 3 s (30 irreducible k-points) to 3 s (156 irreducible k-points) on 4 vCPUs (AMD EPYC), summing to 9 s.", "Together these used 79 vCPU-minutes."]}}